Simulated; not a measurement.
{"formula": "Sc5Sn2Bi", "space_group": "I4/mcm", "property": "Bader charges", "method": {"name": "r²SCAN, with Bader's analysis of the density", "program": "our DFT code", "known_error": "In our tests on over 100 crystals, our DFT code's and VASP's mean charges of an element differed by 0.01 e in the median, and by about 0.3 e at most, in perchlorates, where our DFT code's match a calculation with all the electrons."}, "notes": ["Sites are numbered by element in the order of the structure's list, and are given only where an element's atoms differ by 0.05 e or more.", "A Bader charge is not an oxidation state: in a salt it's usually smaller, and in an alloy it also counts how the atoms share the space.", "Our own script averages the atoms' charges, and gives any maximum of the density on a bond between two like atoms of a non-metal or metalloid to those atoms.", "Electrons between the atoms, as in an electride, count as an atom's unless the density has a maximum there.", "The values leave out spin–orbit coupling.", "The remaining notes are on the crystal's structure and ground state.", "r²SCAN can give a metal moments that are too large, or that the real one lacks, and can choose the wrong order."], "structure": {"cell": {"a": 7.657, "c": 13.054}, "sites": [["Sc", "4c", 0, 0, 0], ["Sc", "16l", 0.1551, 0.6551, 0.1509], ["Sn", "8h", 0.3546, 0.8546, 0], ["Bi", "4a", 0, 0, 0.25]], "relaxed_in": "r²SCAN", "starting_structure": "a guess, made by putting other elements into a known structure and scaling its cell"}, "values": {"mean_charges_e": {"Sc": 1.25, "Sn": -1.97, "Bi": -2.01}, "charges_of_unlike_sites_e": {"Sc1": 1.39, "Sc2": 1.22}, "mean_basin_volumes_Å3": {"Sc": 14.8, "Sn": 35.9, "Bi": 42.4}, "electrons_outside_the_atoms_per_formula_unit": 0.32}, "ground_state": {"method": "r²SCAN", "program": "our DFT code", "energy_above_hull_meV_per_atom": 75, "magnetic_order": "ferromagnetic"}, "notes_on_the_results": {"notes": ["The density has maxima away from the nuclei, whose 0.32 electrons per formula unit belong to no atom."]}, "run_times": {"this_property": ["Our DFT code, r²SCAN single point with Bader charges (16 atoms, 256 k-points, spin-polarised): 52 s on 16 vCPUs (Intel Xeon)."]}}